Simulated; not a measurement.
{"material": "Fm-3m Ir(110) on F-43m ZnS(110)", "family": "metals on semiconductors and insulators", "design": {"substrate": "ZnS", "film": "Ir", "fit": 1}, "method": "One abrupt interface between two stoichiometric slabs in vacuum, at 0 K, with the film strained to the substrate. Indices are on the axes of each space group's standard setting. Each crystal was relaxed beforehand in r²SCAN+rVV10 in VASP. The learned potential PET-MAD ranked its faces and endings, and with D3 chose the arrangement, and but for magnetic metals and some other magnets set the film's thinning and inner displacements and each slab's far face, which DFT holds as they are. r²SCAN+rVV10 in our DFT code (PAW, 480 eV, dipole correction) relaxed up to 6 Å on each side of the interface, and the same atoms of each slab alone, for up to three pairs of endings. The values are those of the pair with the highest work of separation less the cost of its two cuts, which is the potential's less what the bare slabs gain in DFT. Band edges are those of the unstrained bulk crystals in HSE06, plus any spin–orbit shift from r²SCAN in VASP, lined up by the atoms' potentials in each slab's middle, and followed to the interface along any field there.", "check_against_measurements": {"summary": "The barriers were compared with published measurements on 249 pairs, whatever face was measured and with a pair's two barriers related by its measured gap, and were 0.45 eV off for electrons and 0.53 for holes (root mean square), with the largest misses on wide gaps. Their differences between two substrates under one metal beat predicting none, though for electrons only narrowly without the gaps of over 5 eV, but those between two metals on one substrate didn't: they were 0.44 eV off against 0.38, though 70% of those measured at 0.2 eV or more had the right sign. The works were compared with those of 62 pairs, mostly from liquid drops on ceramics or glass and then raised by 28% (the median by which the solid metals' calculated surface energies exceed their liquids' measured surface tensions), and were 0.76 J/m² too high on average, most of all on nitrides, SiC and diamond, and their differences were worse than predicting none (1.04 against 0.54 J/m²). The dipole is unchecked. Where two metals' barriers were calculated to differ by 0.65 eV or more, the measured difference was typically a third of that, so a ranking of metals is the calculation's, and may not hold in real contacts. The 25 electron barriers that were calculated at 0.6 eV or less, with 1.5 eV or more for holes, were 0.5 eV too low on average. About a fifth of the library was added after this comparison: most of its magnets, ordered alloys and semimetals, every crystal of over 24 atoms, and those with Pr, Nd or a noble gas. Eleven electron barriers with those metals, seven of them Cr's, were then 0.77 eV off, or 0.43 without Cr on BN, which was 2.2 eV too low. Three more were stopped unfinished.", "properties": {"electron barrier": {"bar": "missed, with an error in a change of substrate of 0.63 eV, against a bar of 0.40 and 1.31 for predicting no change", "least_change_taken_as_resolved": "0.65 eV"}, "hole barrier": {"bar": "missed, with an error in a change of substrate of 0.80 eV, against a bar of 0.40 and 1.71 for predicting no change", "least_change_taken_as_resolved": "0.8 eV"}}, "failed": {"a barrier's change between two metals on one substrate": "an error of 0.44 eV, against a bar of 0.40 and 0.38 for predicting no change", "work of separation": "an error in a change of 1.04 J/m², against a bar of 0.45 and 0.54 for predicting no change"}}, "known_limit": "Against measurements of liquid metals on crystals with a gap, this method's works of separation did worse than predicting no change. They are those of ideal, clean faces, and can be many times the measured ones, above all on diamond, SiC and nitrides. Our DFT code often warns that a k-mesh, which is shifted off Γ, lacks the crystal's symmetry. For 107 bulk crystals with that warning, the HSE06 gaps were within 0.1 eV of VASP's. Its effect on the slabs is untested.", "warnings": ["Nothing tests how far the two crystals would react in time, or whether this interface could be grown. Other faces, endings or oxygen contents can give very different values."], "caution": "Some of these results are doubtful; see the notes after them.", "substrate": {"formula": "ZnS", "space_group": "F-43m", "lattice_lengths_A": [5.37, 5.37, 5.37], "face": "(110)", "cells_in_the_ending": 1, "outer_planes_before_relaxing": "ZnS, ZnS at 1.9 Å", "on_the_relaxed_bare_face": "each element's outermost atom lies at a depth of 0.0 Å for S and 0.6 Å for Zn", "hse06_gap_eV": 3.4, "r2scan_rvv10_gap_without_spin_orbit_coupling_eV": 2.7, "spin_orbit_coupling_included": true, "bare_ionisation_energy_eV": 6.79, "bare_electron_affinity_eV": 3.39}, "film": {"formula": "Ir", "space_group": "Fm-3m", "lattice_lengths_A": [3.833, 3.833, 3.833], "face": "(110)", "cells_in_the_ending": 1, "outer_planes_before_relaxing": "Ir, Ir at 1.4 Å, Ir at 2.7 Å", "note": "The lattice lengths are the unstrained crystal's, and the bare levels the strained film's.", "bare_work_function_eV": 5.14}, "fit": "2 cells of Ir(110) on 1 of ZnS(110), with [001] along [1-10], in 20.4 Å² and 38 atoms; the film is strained by −0.9% and −0.9% in the plane and +0.8% along its normal", "values": {"electron_barrier_eV": 1.3, "hole_barrier_eV": 2.1, "work_of_separation_J_per_m2": 2.63, "shortest_distance_across_A": 2.25, "interface_dipole_eV": 0.45}, "standard_errors": {}, "definitions": {"electron_barrier_eV": "The substrate's conduction edge less the Fermi level.", "hole_barrier_eV": "The Fermi level less the substrate's valence edge.", "work_of_separation_J_per_m2": "The energy to part the interface into two relaxed slabs, with the film still strained.", "shortest_distance_across_A": "The shortest distance between an atom of the substrate and one of the film.", "interface_dipole_eV": "How far joining raises the film's levels against the substrate's, from where a common vacuum level puts them."}, "search": ["the learned potential PET-MAD, with D3's dispersion, relaxed 32 placings, and has a work of separation of 2.38 J/m² for this one", "ZnS ends, before relaxing and in one cell of its face, in ZnS, ZnS at 1.9 Å"], "other_endings": [], "bonding": "shortest distance across 2.25 Å (Ir–S, the film's atom first); contacts within 1.17 times their covalent radii and 0.7 Å of both atoms' shortest: Ir–S 9.8 per nm² at 2.25 Å, Ir–Zn 24.5 per nm² at 2.65–2.71 Å", "structure": {"cell_A": [[3.798, 0.0, 0.0], [0.0, 5.37, 0.0], [0.0, 0.0, 43.2]], "symbols": "Zn S Zn S Zn S Zn S Zn S Zn S Zn S Zn S Zn S Zn S Ir Ir Ir Ir Ir Ir Ir Ir Ir Ir Ir Ir Ir Ir Ir Ir Ir Ir", "substrate_atoms": 20, "positions_from_the_learned_potential_A": [[1.9, 3.07, 7.26], [3.8, 4.12, 6.7], [0.0, 5.37, 8.64], [1.9, 1.34, 8.74], [1.9, 2.7, 10.65], [0.0, 4.05, 10.6], [3.8, 5.37, 12.52], [1.9, 1.34, 12.52], [1.9, 2.69, 14.42], [3.8, 4.03, 14.42], [0.0, 0.0, 16.31], [1.9, 1.34, 16.31], [1.9, 2.69, 18.21], [0.0, 4.03, 18.21], [3.79, 5.36, 20.13], [1.9, 1.31, 20.08], [1.9, 2.73, 21.86], [3.8, 4.04, 22.04], [3.79, 4.36, 24.37], [1.87, 1.58, 23.91], [1.89, 2.95, 36.5], [3.79, 4.29, 35.29], [1.89, 2.95, 33.89], [3.78, 4.29, 32.5], [1.88, 2.95, 31.18], [3.78, 4.29, 29.81], [1.89, 2.95, 28.41], [3.78, 4.29, 27.05], [1.88, 2.96, 25.71], [1.89, 0.26, 36.5], [3.79, 1.6, 35.29], [1.89, 0.26, 33.89], [3.78, 1.6, 32.5], [1.88, 0.26, 31.18], [3.78, 1.6, 29.81], [1.89, 0.26, 28.4], [3.79, 1.61, 27.09], [1.89, 0.24, 25.73]], "relaxed_positions_A": [[1.9, 3.07, 7.26], [3.8, 4.12, 6.7], [0.0, 5.37, 8.64], [1.9, 1.34, 8.74], [1.9, 2.7, 10.65], [0.0, 4.05, 10.6], [3.8, 5.37, 12.52], [1.9, 1.34, 12.52], [1.9, 2.69, 14.42], [3.8, 4.03, 14.42], [0.0, 0.0, 16.31], [1.9, 1.34, 16.31], [1.9, 2.69, 18.21], [0.0, 4.03, 18.21], [3.79, 5.36, 20.14], [1.9, 1.31, 20.08], [1.9, 2.74, 21.86], [3.79, 4.05, 22.05], [3.79, 4.34, 24.4], [1.88, 1.59, 23.92], [1.89, 2.94, 36.5], [3.79, 4.28, 35.28], [1.89, 2.94, 33.88], [3.79, 4.28, 32.49], [1.89, 2.94, 31.17], [3.79, 4.28, 29.8], [1.89, 2.94, 28.42], [3.79, 4.27, 27.07], [1.89, 2.93, 25.72], [1.89, 0.25, 36.5], [3.79, 1.59, 35.28], [1.89, 0.25, 33.88], [3.79, 1.59, 32.49], [1.89, 0.25, 31.17], [3.79, 1.59, 29.81], [1.89, 0.25, 28.41], [3.79, 1.6, 27.12], [1.89, 0.25, 25.72]], "largest_force_eV_per_A": 0.014}, "notes_on_the_results": {"warnings": ["The crystals have begun to react or mix, and the values include that. These atoms have lost at least half of their shortest bonds to their own crystal, and are bonded to the other: 1 Zn of ZnS (from S to Ir) and 1 S of ZnS (from Zn to Ir)."]}, "run_times": ["structure search with the learned potential PET-MAD and D3 (38 atoms): 92 s on 16 vCPUs (AMD EPYC).", "r²SCAN+rVV10 potentials and edges of a bulk crystal in our DFT code (2 atoms): 4 s on 16 vCPUs (AMD EPYC).", "HSE06 band edges of a bulk crystal in our DFT code (2 atoms): 9 s on 16 vCPUs (Intel Xeon).", "r²SCAN+rVV10 relaxation of a slab in our DFT code, 3 runs (18 to 38 atoms): 14 to 58 s each on 16 vCPUs (AMD EPYC).", "r²SCAN+rVV10 single point of a slab in our DFT code, 3 runs (18 to 38 atoms): 11 to 47 s each on 16 vCPUs (AMD EPYC)."]}